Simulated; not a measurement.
{"material": "Pnma IrGe(001) on F-43m BAs(110)", "family": "metals on semiconductors and insulators", "design": {"substrate": "BAs", "film": "IrGe", "fit": 1}, "method": "One abrupt interface between two stoichiometric slabs in vacuum, at 0 K, with the film strained to the substrate. Indices are on the axes of each space group's standard setting. Each crystal was relaxed beforehand in r²SCAN+rVV10 in VASP. The learned potential PET-MAD ranked its faces and endings, and with D3 chose the arrangement, and but for magnetic metals and some other magnets set the film's thinning and inner displacements and each slab's far face, which DFT holds as they are. r²SCAN+rVV10 in our DFT code (PAW, 480 eV, dipole correction) relaxed up to 6 Å on each side of the interface, and the same atoms of each slab alone, for up to three pairs of endings. The values are those of the pair with the highest work of separation less the cost of its two cuts, which is the potential's less what the bare slabs gain in DFT. Band edges are those of the unstrained bulk crystals in HSE06, plus any spin–orbit shift from r²SCAN in VASP, lined up by the atoms' potentials in each slab's middle, and followed to the interface along any field there.", "check_against_measurements": {"summary": "The barriers were compared with published measurements on 249 pairs, whatever face was measured and with a pair's two barriers related by its measured gap, and were 0.45 eV off for electrons and 0.53 for holes (root mean square), with the largest misses on wide gaps. Their differences between two substrates under one metal beat predicting none, though for electrons only narrowly without the gaps of over 5 eV, but those between two metals on one substrate didn't: they were 0.44 eV off against 0.38, though 70% of those measured at 0.2 eV or more had the right sign. The works were compared with those of 62 pairs, mostly from liquid drops on ceramics or glass and then raised by 28% (the median by which the solid metals' calculated surface energies exceed their liquids' measured surface tensions), and were 0.76 J/m² too high on average, most of all on nitrides, SiC and diamond, and their differences were worse than predicting none (1.04 against 0.54 J/m²). The dipole is unchecked. Where two metals' barriers were calculated to differ by 0.65 eV or more, the measured difference was typically a third of that, so a ranking of metals is the calculation's, and may not hold in real contacts. The 25 electron barriers that were calculated at 0.6 eV or less, with 1.5 eV or more for holes, were 0.5 eV too low on average. About a fifth of the library was added after this comparison: most of its magnets, ordered alloys and semimetals, every crystal of over 24 atoms, and those with Pr, Nd or a noble gas. Eleven electron barriers with those metals, seven of them Cr's, were then 0.77 eV off, or 0.43 without Cr on BN, which was 2.2 eV too low. Three more were stopped unfinished.", "properties": {"electron barrier": {"bar": "missed, with an error in a change of substrate of 0.63 eV, against a bar of 0.40 and 1.31 for predicting no change", "least_change_taken_as_resolved": "0.65 eV"}, "hole barrier": {"bar": "missed, with an error in a change of substrate of 0.80 eV, against a bar of 0.40 and 1.71 for predicting no change", "least_change_taken_as_resolved": "0.8 eV"}}, "failed": {"a barrier's change between two metals on one substrate": "an error of 0.44 eV, against a bar of 0.40 and 0.38 for predicting no change", "work of separation": "an error in a change of 1.04 J/m², against a bar of 0.45 and 0.54 for predicting no change"}}, "known_limit": "Against measurements of liquid metals on crystals with a gap, this method's works of separation did worse than predicting no change. They are those of ideal, clean faces, and can be many times the measured ones, above all on diamond, SiC and nitrides. Our DFT code often warns that a k-mesh, which is shifted off Γ, lacks the crystal's symmetry. For 107 bulk crystals with that warning, the HSE06 gaps were within 0.1 eV of VASP's. Its effect on the slabs is untested.", "warnings": ["Nothing tests how far the two crystals would react in time, or whether this interface could be grown. Other faces, endings or oxygen contents can give very different values."], "caution": "Some of these results are doubtful; see the notes after them.", "substrate": {"formula": "BAs", "space_group": "F-43m", "lattice_lengths_A": [4.78, 4.78, 4.78], "face": "(110)", "cells_in_the_ending": 1, "outer_planes_before_relaxing": "BAs, BAs at 1.7 Å", "on_the_relaxed_bare_face": "each element's outermost atom lies at a depth of 0.0 Å for As and 0.5 Å for B", "hse06_gap_eV": 1.75, "r2scan_rvv10_gap_without_spin_orbit_coupling_eV": 1.34, "spin_orbit_coupling_included": true, "bare_ionisation_energy_eV": 5.45, "bare_electron_affinity_eV": 3.69}, "film": {"formula": "IrGe", "space_group": "Pnma", "lattice_lengths_A": [5.56, 3.551, 6.255], "face": "(001)", "cells_in_the_ending": 1, "outer_planes_before_relaxing": "Ge, Ir at 0.8 Å, Ir at 1.3 Å, Ge at 2.2 Å", "on_the_relaxed_bare_face": "each element's outermost atom lies at a depth of 0.0 Å for Ge and 1.0 Å for Ir", "note": "The lattice lengths are the unstrained crystal's, and the bare levels the strained film's.", "bare_work_function_eV": 4.76}, "fit": "5 cells of IrGe(001) on 6 of BAs(110), with [1-10] along [1-10], in 97.0 Å² and 248 atoms; the film is strained by +2.7% and −4.3% in the plane and +1.1% along its normal", "values": {"electron_barrier_eV": 1.52, "hole_barrier_eV": 0.23, "work_of_separation_J_per_m2": 1.77, "shortest_distance_across_A": 2.03, "interface_dipole_eV": -0.46}, "standard_errors": {"electron_barrier_eV": 0.2, "hole_barrier_eV": 0.2, "interface_dipole_eV": 0.2}, "definitions": {"electron_barrier_eV": "The substrate's conduction edge less the Fermi level.", "hole_barrier_eV": "The Fermi level less the substrate's valence edge.", "work_of_separation_J_per_m2": "The energy to part the interface into two relaxed slabs, with the film still strained.", "shortest_distance_across_A": "The shortest distance between an atom of the substrate and one of the film.", "interface_dipole_eV": "How far joining raises the film's levels against the substrate's, from where a common vacuum level puts them.", "standard_errors": "Rough allowances for tied endings, a field in a slab, charge in r²SCAN's bands or a semimetal's gap on the k-mesh. They aren't statistical, and leave out the method's own error."}, "search": ["the learned potential PET-MAD, with D3's dispersion, relaxed 32 placings, and has a work of separation of 2.01 J/m² for this one", "BAs ends, before relaxing and in one cell of its face, in BAs, BAs at 1.7 Å", "IrGe ends, before relaxing and in one cell of its face, in Ge, Ir at 0.8 Å, Ir at 1.3 Å, Ge at 2.2 Å"], "other_endings": [], "bonding": "shortest distance across 2.03 Å (Ge–B, the film's atom first); contacts within 1.17 times their covalent radii and 0.7 Å of both atoms' shortest: Ge–B 2.1 per nm² at 2.03–2.06 Å, Ir–B 4.1 per nm² at 2.13–2.30 Å, Ge–As 3.1 per nm² at 2.36–2.43 Å, Ir–As 4.1 per nm² at 2.50–2.75 Å", "structure": {"cell_A": [[-6.761, 0.0, 0.0], [-3.38, -14.341, 0.0], [0.0, 0.0, 50.4]], "symbols": "B As B As B As B As B As B As B As B As B As B As B As B As B As B As B As B As B As B As B As B As B As B As B As B As B As B As B As B As B As B As B As B As B As B As B As B As B As B As B As B As B As B As B As B As B As B As B As B As B As B As B As B As B As B As B As B As B As B As B As B As B As B As B As B As B As B As B As B As B As B As B As B As B As B As B As B As B As B As B As B As B As B As B As B As Ge Ir Ir Ge Ge Ir Ir Ge Ge Ir Ir Ge Ge Ir Ir Ge Ge Ir Ir Ge Ge Ir Ir Ge Ge Ir Ir Ge Ge Ir Ir Ge Ge Ir Ir Ge Ge Ir Ir Ge Ge Ir Ir Ge Ge Ir Ir Ge Ge Ir Ir Ge Ge Ir Ir Ge Ge Ir Ir Ge Ge Ir Ir Ge Ge Ir Ir Ge Ge Ir Ir Ge Ge Ir Ir Ge Ge Ir Ir Ge", "substrate_atoms": 168, "positions_from_the_learned_potential_A": [[-5.07, -7.44, 8.11], [-6.76, -8.44, 7.59], [-6.76, -4.79, 9.41], [-5.07, -5.95, 9.43], [-5.07, -7.18, 11.13], [-6.76, -8.37, 11.11], [-6.76, -9.56, 12.81], [-5.07, -5.98, 12.81], [-5.07, -7.17, 14.5], [-6.76, -8.37, 14.5], [-6.76, -9.56, 16.19], [-5.07, -5.98, 16.19], [-5.07, -7.17, 17.88], [-6.76, -8.37, 17.88], [-6.76, -4.78, 19.57], [-5.07, -5.98, 19.57], [-5.07, -7.17, 21.26], [-6.76, -8.37, 21.26], [-6.76, -9.56, 22.95], [-5.07, -5.98, 22.95], [-5.07, -7.17, 24.64], [-6.76, -8.37, 24.64], [-6.76, -9.57, 26.33], [-5.06, -5.97, 26.31], [-5.05, -7.23, 27.93], [-6.72, -8.36, 28.01], [-6.65, -9.41, 29.81], [-5.09, -6.18, 29.67], [-5.07, -2.66, 8.11], [-6.76, -3.66, 7.59], [-6.76, -0.0, 9.41], [-5.07, -1.17, 9.43], [-5.07, -2.4, 11.13], [-6.76, -3.59, 11.11], [-6.76, -4.78, 12.81], [-5.07, -1.2, 12.81], [-5.07, -2.39, 14.5], [-6.76, -3.59, 14.5], [-6.76, -4.78, 16.19], [-5.07, -1.2, 16.19], [-5.07, -2.39, 17.88], [-6.76, -3.59, 17.88], [-6.76, -0.0, 19.57], [-5.07, -1.2, 19.57], [-5.07, -2.39, 21.26], [-6.76, -3.59, 21.26], [-6.76, -4.78, 22.95], [-5.07, -1.2, 22.95], [-5.07, -2.39, 24.64], [-6.76, -3.59, 24.64], [-6.76, -4.78, 26.35], [-5.08, -1.19, 26.31], [-5.11, -2.4, 27.98], [-6.77, -3.63, 28.11], [-6.73, -4.88, 29.87], [-5.16, -1.06, 29.53], [-8.45, -7.44, 8.11], [-3.38, -8.44, 7.59], [-3.38, -4.79, 9.41], [-1.69, -5.95, 9.43], [-8.45, -7.18, 11.13], [-3.38, -8.37, 11.11], [-3.38, -9.56, 12.81], [-1.69, -5.98, 12.81], [-1.69, -7.17, 14.5], [-3.38, -8.37, 14.5], [-3.38, -9.56, 16.19], [-1.69, -5.98, 16.19], [-8.45, -7.17, 17.88], [-3.38, -8.37, 17.88], [-3.38, -4.78, 19.57], [-1.69, -5.98, 19.57], [-1.69, -7.17, 21.26], [-3.38, -8.37, 21.26], [-3.38, -9.56, 22.95], [-1.69, -5.98, 22.95], [-1.69, -7.17, 24.64], [-3.38, -8.37, 24.64], [-3.38, -9.57, 26.33], [-1.68, -5.96, 26.28], [-8.4, -7.2, 27.9], [-3.34, -8.35, 28.02], [-3.28, -9.56, 29.69], [-1.68, -6.02, 29.53], [-1.69, -2.66, 8.11], [-3.38, -3.66, 7.59], [-3.38, -0.0, 9.41], [-1.69, -1.17, 9.43], [-1.69, -2.4, 11.13], [-3.38, -3.59, 11.11], [-3.38, -4.78, 12.81], [-1.69, -1.2, 12.81], [-1.69, -2.39, 14.5], [-3.38, -3.59, 14.5], [-3.38, -4.78, 16.19], [-1.69, -1.2, 16.19], [-1.69, -2.39, 17.88], [-3.38, -3.59, 17.88], [-3.38, -0.0, 19.57], [-1.69, -1.2, 19.57], [-1.69, -2.39, 21.26], [-3.38, -3.59, 21.26], [-3.38, -4.78, 22.95], [-1.69, -1.2, 22.95], [-1.69, -2.39, 24.64], [-3.38, -3.59, 24.64], [-3.38, -4.78, 26.3], [-1.69, -1.21, 26.34], [-1.71, -2.46, 28.02], [-3.42, -3.59, 27.98], [-3.42, -4.94, 29.48], [-1.78, -1.23, 29.66], [-5.07, -12.22, 8.11], [-6.76, -13.22, 7.59], [-6.76, -9.57, 9.41], [-5.07, -10.73, 9.43], [-5.07, -11.96, 11.13], [-6.76, -13.15, 11.11], [-3.38, 0.0, 12.81], [-5.07, -10.76, 12.81], [-5.07, -11.95, 14.5], [-6.76, -13.15, 14.5], [-3.38, 0.0, 16.19], [-5.07, -10.76, 16.19], [-5.07, -11.95, 17.88], [-6.76, -13.15, 17.88], [-6.76, -9.56, 19.57], [-5.07, -10.76, 19.57], [-5.07, -11.95, 21.26], [-6.76, -13.15, 21.26], [-3.38, 0.0, 22.95], [-5.07, -10.76, 22.95], [-5.07, -11.95, 24.64], [-6.76, -13.15, 24.64], [-3.38, -0.0, 26.35], [-5.08, -10.74, 26.34], [-5.09, -11.92, 28.04], [-6.76, -13.13, 28.07], [-6.81, -14.31, 29.8], [-4.98, -10.66, 29.78], [-8.45, -12.22, 8.11], [-3.38, -13.22, 7.59], [-3.38, -9.57, 9.41], [-8.45, -10.73, 9.43], [-8.45, -11.96, 11.13], [-3.38, -13.15, 11.11], [0.0, 0.0, 12.81], [-8.45, -10.76, 12.81], [-8.45, -11.95, 14.5], [-3.38, -13.15, 14.5], [0.0, 0.0, 16.19], [-8.45, -10.76, 16.19], [-8.45, -11.95, 17.88], [-3.38, -13.15, 17.88], [-3.38, -9.56, 19.57], [-8.45, -10.76, 19.57], [-8.45, -11.95, 21.26], [-3.38, -13.15, 21.26], [0.0, 0.0, 22.95], [-8.45, -10.76, 22.95], [-8.45, -11.95, 24.64], [-3.38, -13.15, 24.64], [-3.39, -14.34, 26.3], [-8.44, -10.75, 26.3], [-8.45, -11.99, 27.95], [-3.42, -13.08, 27.93], [-3.52, -14.3, 29.49], [-8.35, -10.66, 29.5], [-8.57, -13.77, 42.81], [-8.15, -11.48, 42.09], [-3.78, -12.94, 41.64], [-0.86, -0.88, 40.76], [-9.07, -12.07, 39.85], [-6.16, -0.04, 38.99], [-1.77, -1.48, 38.46], [-4.64, -13.5, 37.61], [-8.63, -13.83, 36.66], [-8.1, -11.51, 35.64], [-3.75, -12.92, 35.28], [-0.81, -0.91, 34.49], [-9.38, -11.97, 33.34], [-5.82, -0.05, 32.97], [-1.49, -1.53, 32.13], [-4.05, -13.51, 31.34], [-3.83, -10.9, 42.81], [-3.42, -8.61, 42.09], [-5.81, -10.08, 41.64], [-6.27, -12.35, 40.76], [-4.34, -9.2, 39.85], [-4.8, -11.51, 38.99], [-7.18, -12.95, 38.46], [-6.67, -10.63, 37.61], [-3.9, -10.96, 36.66], [-3.36, -8.7, 35.78], [-5.8, -10.04, 35.19], [-6.13, -12.36, 34.31], [-4.47, -9.11, 33.36], [-4.88, -11.34, 32.19], [-6.56, -13.48, 31.77], [-7.37, -11.29, 31.64], [-5.86, -8.03, 42.81], [-5.45, -5.74, 42.09], [-7.84, -7.21, 41.64], [-8.3, -9.48, 40.76], [-6.37, -6.34, 39.85], [-6.83, -8.65, 38.99], [-2.45, -10.08, 38.46], [-1.94, -7.76, 37.61], [-5.93, -8.09, 36.66], [-5.49, -5.75, 35.9], [-7.79, -7.26, 35.26], [-8.25, -9.47, 34.24], [-6.56, -6.46, 33.33], [-6.72, -8.92, 31.95], [-2.62, -9.83, 31.87], [-1.88, -7.5, 31.42], [-7.89, -5.16, 42.81], [-0.71, -2.87, 42.09], [-3.11, -4.34, 41.64], [-3.57, -6.61, 40.76], [-1.64, -3.47, 39.85], [-2.1, -5.78, 38.99], [-4.47, -7.21, 38.46], [-3.97, -4.89, 37.61], [-7.96, -5.22, 36.66], [-0.71, -2.9, 35.88], [-3.08, -4.36, 35.37], [-3.75, -6.69, 34.47], [-1.52, -3.45, 33.58], [-2.19, -5.68, 32.95], [-4.61, -7.03, 32.04], [-3.72, -4.59, 31.42], [-3.16, -2.3, 42.81], [-2.74, -0.0, 42.09], [-5.14, -1.47, 41.64], [-5.59, -3.75, 40.76], [-3.66, -0.6, 39.85], [-4.13, -2.91, 38.99], [-6.5, -4.35, 38.46], [-6.0, -2.03, 37.61], [-3.22, -2.35, 36.66], [-6.12, -14.32, 35.84], [-5.08, -1.49, 35.35], [-5.66, -3.85, 34.48], [-3.46, -0.65, 33.58], [-4.04, -2.91, 33.0], [-6.43, -4.34, 32.01], [-5.83, -2.05, 31.56]], "relaxed_positions_A": [[-5.07, -7.44, 8.11], [-6.76, -8.44, 7.59], [-6.76, -4.79, 9.41], [-5.07, -5.95, 9.43], [-5.07, -7.18, 11.13], [-6.76, -8.37, 11.11], [-6.76, -9.56, 12.81], [-5.07, -5.98, 12.81], [-5.07, -7.17, 14.5], [-6.76, -8.37, 14.5], [-6.76, -9.56, 16.19], [-5.07, -5.98, 16.19], [-5.07, -7.17, 17.88], [-6.76, -8.37, 17.88], [-6.76, -4.78, 19.57], [-5.07, -5.98, 19.57], [-5.07, -7.17, 21.26], [-6.76, -8.37, 21.26], [-6.76, -9.56, 22.95], [-5.07, -5.98, 22.95], [-5.07, -7.17, 24.64], [-6.76, -8.37, 24.64], [-6.75, -9.56, 26.34], [-5.06, -5.97, 26.33], [-5.04, -7.2, 27.98], [-6.71, -8.35, 28.03], [-6.66, -9.42, 29.85], [-5.07, -6.11, 29.75], [-5.07, -2.66, 8.11], [-6.76, -3.66, 7.59], [-6.76, -0.0, 9.41], [-5.07, -1.17, 9.43], [-5.07, -2.4, 11.13], [-6.76, -3.59, 11.11], [-6.76, -4.78, 12.81], [-5.07, -1.2, 12.81], [-5.07, -2.39, 14.5], [-6.76, -3.59, 14.5], [-6.76, -4.78, 16.19], [-5.07, -1.2, 16.19], [-5.07, -2.39, 17.88], [-6.76, -3.59, 17.88], [-6.76, 0.0, 19.57], [-5.07, -1.2, 19.57], [-5.07, -2.39, 21.26], [-6.76, -3.59, 21.26], [-6.76, -4.78, 22.95], [-5.07, -1.2, 22.95], [-5.07, -2.39, 24.64], [-6.76, -3.59, 24.64], [-6.75, -4.79, 26.34], [-5.08, -1.2, 26.31], [-5.11, -2.4, 27.98], [-6.76, -3.64, 28.1], [-6.73, -4.86, 29.87], [-5.19, -1.08, 29.55], [-8.45, -7.44, 8.11], [-3.38, -8.44, 7.59], [-3.38, -4.79, 9.41], [-1.69, -5.95, 9.43], [-8.45, -7.18, 11.13], [-3.38, -8.37, 11.11], [-3.38, -9.56, 12.81], [-1.69, -5.98, 12.81], [-1.69, -7.17, 14.5], [-3.38, -8.37, 14.5], [-3.38, -9.56, 16.19], [-1.69, -5.98, 16.19], [-8.45, -7.17, 17.88], [-3.38, -8.37, 17.88], [-3.38, -4.78, 19.57], [-1.69, -5.98, 19.57], [-1.69, -7.17, 21.26], [-3.38, -8.37, 21.26], [-3.38, -9.56, 22.95], [-1.69, -5.98, 22.95], [-1.69, -7.17, 24.64], [-3.38, -8.37, 24.64], [-3.38, -9.56, 26.35], [-1.68, -5.97, 26.29], [-8.4, -7.18, 27.91], [-3.33, -8.34, 28.05], [-3.28, -9.54, 29.75], [-1.68, -6.01, 29.56], [-1.69, -2.66, 8.11], [-3.38, -3.66, 7.59], [-3.38, -0.0, 9.41], [-1.69, -1.17, 9.43], [-1.69, -2.4, 11.13], [-3.38, -3.59, 11.11], [-3.38, -4.78, 12.81], [-1.69, -1.2, 12.81], [-1.69, -2.39, 14.5], [-3.38, -3.59, 14.5], [-3.38, -4.78, 16.19], [-1.69, -1.2, 16.19], [-1.69, -2.39, 17.88], [-3.38, -3.59, 17.88], [-3.38, 0.0, 19.57], [-1.69, -1.2, 19.57], [-1.69, -2.39, 21.26], [-3.38, -3.59, 21.26], [-3.38, -4.78, 22.95], [-1.69, -1.2, 22.95], [-1.69, -2.39, 24.64], [-3.38, -3.59, 24.64], [-3.38, -4.78, 26.31], [-1.69, -1.21, 26.34], [-1.7, -2.47, 28.01], [-3.41, -3.6, 28.01], [-3.4, -4.91, 29.56], [-1.79, -1.22, 29.62], [-5.07, -12.22, 8.11], [-6.76, -13.22, 7.59], [-6.76, -9.57, 9.41], [-5.07, -10.73, 9.43], [-5.07, -11.96, 11.13], [-6.76, -13.15, 11.11], [-3.38, 0.0, 12.81], [-5.07, -10.76, 12.81], [-5.07, -11.95, 14.5], [-6.76, -13.15, 14.5], [-3.38, 0.0, 16.19], [-5.07, -10.76, 16.19], [-5.07, -11.95, 17.88], [-6.76, -13.15, 17.88], [-6.76, -9.56, 19.57], [-5.07, -10.76, 19.57], [-5.07, -11.95, 21.26], [-6.76, -13.15, 21.26], [-3.38, 0.0, 22.95], [-5.07, -10.76, 22.95], [-5.07, -11.95, 24.64], [-6.76, -13.15, 24.64], [-3.38, -0.0, 26.35], [-5.08, -10.74, 26.34], [-5.09, -11.9, 28.06], [-6.76, -13.13, 28.08], [-6.82, -14.36, 29.8], [-4.98, -10.65, 29.79], [-8.45, -12.22, 8.11], [-3.38, -13.22, 7.59], [-3.38, -9.57, 9.41], [-8.45, -10.73, 9.43], [-8.45, -11.96, 11.13], [-3.38, -13.15, 11.11], [0.0, 0.0, 12.81], [-8.45, -10.76, 12.81], [-8.45, -11.95, 14.5], [-3.38, -13.15, 14.5], [0.0, 0.0, 16.19], [-8.45, -10.76, 16.19], [-8.45, -11.95, 17.88], [-3.38, -13.15, 17.88], [-3.38, -9.56, 19.57], [-8.45, -10.76, 19.57], [-8.45, -11.95, 21.26], [-3.38, -13.15, 21.26], [0.0, 0.0, 22.95], [-8.45, -10.76, 22.95], [-8.45, -11.95, 24.64], [-3.38, -13.15, 24.64], [-3.4, -14.34, 26.3], [-8.44, -10.74, 26.31], [-8.46, -11.98, 27.95], [-3.42, -13.08, 27.93], [-3.53, -14.29, 29.49], [-8.33, -10.67, 29.53], [-8.6, -13.78, 42.84], [-8.19, -11.49, 42.12], [-3.82, -12.96, 41.67], [-0.9, -0.89, 40.79], [-9.11, -12.09, 39.88], [-6.2, -0.06, 39.02], [-1.81, -1.49, 38.49], [-4.68, -13.51, 37.64], [-8.67, -13.84, 36.69], [-8.15, -11.52, 35.68], [-3.77, -12.95, 35.31], [-0.86, -0.94, 34.5], [-9.36, -12.05, 33.37], [-5.86, -0.14, 33.0], [-1.63, -1.54, 32.09], [-4.02, -13.53, 31.35], [-3.87, -10.91, 42.84], [-3.46, -8.62, 42.12], [-5.85, -10.09, 41.67], [-6.31, -12.36, 40.79], [-4.38, -9.22, 39.88], [-4.84, -11.53, 39.02], [-7.22, -12.97, 38.49], [-6.71, -10.64, 37.64], [-3.94, -10.97, 36.69], [-3.36, -8.75, 35.81], [-5.84, -10.03, 35.24], [-6.12, -12.34, 34.42], [-4.48, -9.16, 33.41], [-4.93, -11.4, 32.21], [-6.55, -13.51, 31.74], [-7.41, -11.3, 31.69], [-5.9, -8.05, 42.84], [-5.49, -5.75, 42.12], [-7.88, -7.22, 41.67], [-8.34, -9.5, 40.79], [-6.41, -6.35, 39.88], [-6.87, -8.66, 39.02], [-2.49, -10.1, 38.49], [-1.98, -7.78, 37.64], [-5.97, -8.1, 36.69], [-5.52, -5.78, 35.88], [-7.8, -7.29, 35.31], [-8.26, -9.48, 34.26], [-6.49, -6.47, 33.41], [-6.73, -8.9, 31.99], [-2.66, -9.89, 31.93], [-1.92, -7.55, 31.42], [-7.93, -5.18, 42.84], [-0.75, -2.88, 42.12], [-3.15, -4.35, 41.67], [-3.6, -6.63, 40.79], [-1.67, -3.48, 39.88], [-2.14, -5.79, 39.02], [-4.51, -7.23, 38.49], [-4.01, -4.91, 37.64], [-8.0, -5.24, 36.69], [-0.78, -2.92, 35.89], [-3.15, -4.38, 35.35], [-3.76, -6.76, 34.5], [-1.69, -3.44, 33.58], [-2.13, -5.79, 33.02], [-4.57, -7.1, 32.06], [-3.61, -4.57, 31.56], [-3.2, -2.31, 42.84], [-2.78, -0.02, 42.12], [-5.18, -1.48, 41.67], [-5.63, -3.76, 40.79], [-3.7, -0.61, 39.88], [-4.17, -2.92, 39.02], [-6.54, -4.36, 38.49], [-6.03, -2.04, 37.64], [-3.26, -2.37, 36.69], [-6.16, -14.34, 35.86], [-5.12, -1.5, 35.4], [-5.71, -3.84, 34.51], [-3.51, -0.61, 33.62], [-4.24, -2.79, 32.96], [-6.66, -4.39, 32.05], [-6.02, -2.14, 31.49]], "largest_force_eV_per_A": 0.064}, "notes_on_the_results": {"warnings": ["Alone, the slab of BAs has states deep in its gap, as a face that isn't fully reconstructed does. Its bare levels, the dipole and the work may therefore be far from a real surface's, and so may the line-up where the crystals hardly bond.", "The Fermi level has reached r²SCAN's own valence band, whose carriers hold it back, so the barriers are less sure. The edges are read just behind the relaxed atoms."]}, "run_times": ["structure search with the learned potential PET-MAD and D3 (248 atoms): 879 s on 16 vCPUs (AMD EPYC).", "r²SCAN+rVV10 potentials and edges of a bulk crystal in our DFT code (2 atoms): 4 s on 16 vCPUs (AMD EPYC).", "HSE06 band edges of a bulk crystal in our DFT code (2 atoms): 8 s on 16 vCPUs (Intel Xeon).", "r²SCAN+rVV10 relaxation of a slab in our DFT code, 4 runs (80 to 248 atoms): 297 to 3,922 s each on 16 vCPUs (Intel Xeon).", "r²SCAN+rVV10 single point of a slab in our DFT code (248 atoms): 276 s on 60 vCPUs (AMD EPYC).", "r²SCAN+rVV10 single point of a slab in our DFT code, 2 runs (80 to 168 atoms): 68 to 339 s each on 16 vCPUs (AMD EPYC, Intel Xeon)."]}